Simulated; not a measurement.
{"what": "One Kr atom of 25 eV hits bare monoclinic HfO₂(-111), along the normal, as an ion from a plasma would", "aimed_at": "point 1 of an evenly scattered sequence", "series": "Other records change one of the energy, the projectile, the angle, the aim and the surface.", "method": "Born–Oppenheimer dynamics on r²SCAN forces from plane-wave PAW DFT in VASP, at a cutoff of 400 eV, with the PAW files O_GW_new, Hf_sv_GW and Kr_GW, the Γ point, Gaussian smearing of 0.08 eV and no dipole correction. Our script moved the atoms by velocity Verlet, with a varying time step. The slab was relaxed in r²SCAN, to forces of 0.03 eV/Å, and starts at rest, with no thermal or zero-point motion. The Kr arrives as a neutral atom with 25 eV far from the surface, and stands for an ion that has been neutralised on its way in. The atoms at the slab's back are on weak springs, with friction and a mass of at least 16 daltons, so that they take up the shock as a deep solid would. Atoms over 4.6 Å to the side of the first contact have a weaker friction, which takes up what would have spread sideways, unless the projectile has touched them or they're off their sites. Spin-polarised states are tried as atoms come loose. They're also tried every 70 steps while a bond is broken. If a trial's state is lower, and the atom or group that gains the moment is loose, that gets the difference back as motion, having been pulled back by too high a state. Otherwise the difference is lost. Whatever comes clear of the slab is taken out of the cell, and its energy is corrected for the rest of its way by calculating it and the slab apart. The run ends 60 fs after the last atom had 1 eV or was on its way out, or at a limit of time or steps. It goes on for up to 510 fs after the hardest collision while a halogen, or a projectile heavier than He, is driven in and most of the energy is potential, since it may then rebound. If a bond has changed, an atom other than H is over 2 Å from its place, or the slab has gained or lost an atom, it's then relaxed with its back held, which is a sudden quench.", "surface": "The slab was cut from the bulk crystal, with 3 trilayers, of which the lowest is held. Its back is bare and relaxed. For this impact it was thickened by 3.2 Å of its crystal. The cell is Hf₄₈O₉₆, over 131 Å², and 12.0 Å thick. Here only 27 atoms count as its back, and the rest are free.", "known_errors": "This is one trajectory, and no yield or mean. The first collision changes smoothly with the aim and the energy, but what leaves and what damage stays can change wholly with a shift of a few tenths of an Å, as a real surface's vibrations would bring. The surface is undamaged, where one under a plasma is soon disordered. The electrons stay in their ground state, so an ion's neutralisation energy and any heating of the electrons are left out. Along the part of its path that lies no more than 1 Å outside the slab, Lindhard and Scharff's formula puts the projectile's loss to them at 1.6 eV (7% of its energy), which is only a rough guide for so slow an atom, and ignores the slab's gap, which should lessen it. The usual cells' sizes and frictions were tested with the learned potential NEP89 and a ZBL repulsion, on 780 impacts of Ar at 25 to 75 eV on 13 surfaces, against cells of about 800 to 1,500 atoms, which for the amorphous ones were wider but no deeper. The projectile's fate was the same in 97%, and the energy that it kept differed by a mean 0.4% of the impact's. Where either cell lost an atom off its top, both lost as many in about 70%. The counts of broken bonds differed by 28% of their mean. This sort of impact hasn't been checked against measurements.", "depths": "Depths count down from the host's top, which is the highest atom of its own elements in the slab at rest, outside any loose molecule, and are negative above that. Bonds are judged by distance.", "first_atoms_near_the_line_of_flight_in_r²SCAN": [{"atom": "O", "depth_Å": 1.17, "off_the_line_by_Å": 0.8, "bonded_to": "3 Hf", "its_shortest_bond_Å": 2.07, "Bader_charge_e": -1.32}, {"atom": "Hf", "depth_Å": 1.18, "off_the_line_by_Å": 1.59, "bonded_to": "6 O", "its_shortest_bond_Å": 2.0, "Bader_charge_e": 2.62}, {"atom": "O", "depth_Å": 3.14, "off_the_line_by_Å": 1.78, "bonded_to": "3 Hf", "its_shortest_bond_Å": 2.0, "Bader_charge_e": -1.28}, {"atom": "O", "depth_Å": 5.07, "off_the_line_by_Å": 0.73, "bonded_to": "4 Hf", "its_shortest_bond_Å": 2.14, "Bader_charge_e": -1.36}], "outcome_in_r²SCAN": "The Kr is reflected, and keeps 3.46 eV (13.8% of its energy). Nothing else leaves within 340 fs. No bond is left broken or new.", "the_trajectory_in_r²SCAN": {"fs": 340, "steps": 131, "the_projectile's_greatest_depth_Å": 0.69, "its_closest_approaches_Å": {"Hf": 1.95, "O": 1.96}, "what_came_clear": [{"what": "Kr", "through": "the top", "clear_after_fs": 280, "kinetic_energy_far_away_eV": 3.46, "degrees_from_the_normal": 24, "turned_by_degrees": 156, "cost_of_the_rest_of_its_way_when_taken_out_eV": 0.02}], "greatest_kinetic_energy_of_one_of_the_slab's_atoms_eV": {"O": {"in_the_trajectory": 4.72, "from_a_head-on_collision_of_two_free_atoms": 13.46}, "Hf": {"in_the_trajectory": 4.75, "from_a_head-on_collision_of_two_free_atoms": 21.74}}, "where_the_energy_is_at_the_end_eV": {"the_motion_of_all_that_left": 3.46, "the_motion_of_all_that_stayed": 7.77, "potential_energy": 7.74, "taken_up_by_friction": 6.46, "lost_by_the_total's_error": -0.43}, "some_steps": {"columns": ["fs", "the projectile's depth, Å", "its kinetic energy, eV", "its nearest atom, Å", "the slab's kinetic energy, eV", "the potential energy, eV"], "rows": [[1.3, -3.05, 25.04, "O 3.82", 0.0, -0.04], [9.8, -2.4, 25.06, "O 3.33", 0.0, -0.06], [18.4, -1.75, 24.89, "O 2.89", 0.0, 0.11], [27.0, -1.11, 23.58, "O 2.44", 0.05, 1.37], [35.7, -0.5, 18.19, "O 2.01", 0.96, 5.84], [47.2, 0.1, 6.79, "Hf 1.96", 5.91, 12.32], [48.9, 0.17, 5.71, "Hf 1.95", 6.62, 12.69], [69.3, 0.59, 2.95, "Hf 2.21", 7.64, 14.43], [138.4, -0.04, 2.57, "O 2.83", 6.3, 15.51], [186.4, -1.12, 3.18, "O 2.92", 8.02, 12.19], [234.4, -2.34, 3.47, "O 3.36", 8.79, 10.0], [280.3, -3.53, 3.48, "O 3.87", 8.89, 8.42], [322.3, null, null, null, 7.5, 8.48]]}}, "the_hardest_collision": {"about": "The step with the greatest force on the projectile, before anything had left. Its potential energy counts from the slab at rest and the projectile far away, and is a single point in each method on r²SCAN's structures.", "fs": 47.2, "depth_Å": 0.1, "nearest_atom": "Hf", "distance_Å": 1.96, "r²SCAN_force_eV_per_Å": 25.8, "the_projectile's_kinetic_energy_eV": 6.79, "potential_energy_eV": {"r²SCAN": 12.32, "r²SCAN+rVV10": 12.03, "PBEsol": 11.43, "RPBE": 13.2}, "the_methods'_spread": "1.77 eV, which is 7% of the impact's energy"}, "starting_structure": {"about": "36 atoms at and beneath the first contact, relaxed in r²SCAN. All places are in Cartesian Å, with x and y from the aim, and z from the host's top. The line of flight crosses x = y = 0 at z = 2.00.", "cell": [[11.87, 0.0, 0.0], [-4.945, 11.033, 0.0], [0.0, 0.0, 26.0]], "r²SCAN_gap_on_these_k-points_eV": 4.42, "atoms": ["O 0.83 2.14 0.00", "O 0.17 -5.21 0.00", "O -2.49 -2.45 -0.44", "O 3.78 1.22 -0.44", "O -1.83 4.90 -0.44", "O -1.90 1.15 -0.56", "O 3.71 -2.53 -0.56", "Hf -0.69 3.01 -0.90", "Hf -1.35 -4.34 -0.90", "Hf 4.92 -0.66 -0.90", "O -0.06 -2.66 -0.96", "O 0.60 4.69 -0.96", "O 0.72 -0.34 -1.17", "Hf -1.30 -0.92 -1.18", "Hf 1.92 1.33 -1.43", "Hf -4.34 -2.35 -1.43", "Hf 1.85 -2.13 -1.48", "Hf -3.76 1.55 -1.48", "O -3.33 -0.46 -1.97", "O 2.93 3.22 -1.97", "O 2.27 -4.14 -1.97", "O 3.08 -0.56 -2.18", "O -2.53 3.12 -2.18", "O 0.24 2.26 -2.50", "O -0.42 -5.10 -2.50", "O -1.24 -1.28 -3.14", "O 1.46 -2.20 -3.54", "O -4.14 1.48 -3.54", "O 2.26 1.37 -3.76", "Hf -2.99 -0.39 -4.08", "O -1.72 1.22 -4.22", "Hf 2.77 -0.61 -4.30", "Hf 0.22 1.81 -4.49", "O -0.90 3.64 -4.62", "Hf -0.30 -2.14 -4.77", "O 0.70 -0.19 -5.07"]}, "run_times": ["r²SCAN relaxation in VASP (144 atoms): 2,528 s on 32 vCPUs (Intel Xeon).", "single points of a free atom or molecule in VASP, in several spin states (r²SCAN) (1 atoms): 33 s on 16 vCPUs (AMD EPYC).", "a leg of a r²SCAN trajectory in VASP, 2 runs (145 atoms): 627 to 7,263 s each on 32 vCPUs (AMD EPYC, Intel Xeon).", "single points in VASP (r²SCAN, r²SCAN+rVV10, PBEsol, RPBE), 2 runs (144 to 145 atoms): 573 to 798 s each on 32 vCPUs (Intel Xeon).", "single points of a free atom or molecule in VASP, in several spin states (r²SCAN, r²SCAN+rVV10, PBEsol, RPBE) (1 atoms): 46 s on 16 vCPUs (AMD EPYC).", "r²SCAN single point in VASP, with Bader's charges by critic2 (144 atoms): 340 s on 32 vCPUs (Intel Xeon)."]}